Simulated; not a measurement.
{"formula": "GaAlP2", "space_group": "R3m", "property": "core-level binding energy in X-ray photoemission", "of": {"line": "Al 2p3/2"}, "method": {"name": "HSE06 without the valence electrons' spin–orbit coupling, with a core electron taken out of one atom in a supercell of 64 atoms, and the valence electrons relaxed (ΔSCF)", "program": "dft", "known_error": "In our tests without moments, this calculation in HSE06 missed 25 measured lines of B to Ti by 0.45 eV on average, mostly on the low side."}, "notes": ["The hole leaves the supercell charged. The DFT code adds 0.22 eV for its periodic images, with the electrons' permittivity of 8.3 to 8.4 that it gives in r²SCAN.", "Counted from the valence band's top, an energy tells as much of that top as of the atom's charge, and a spectrum that is counted from the Fermi level would lie higher.", "The energies are the calculation's own, with no measured line to set their scale. In the supercell, the DFT code's search for a lower state of the electrons was off. Satellites, vibrations and surfaces are left out.", "The remaining notes are on the crystal's structure and ground state.", "The gap in r²SCAN is typically 20 to 30% too narrow, by our tests."], "values": {"binding_energy_from_the_valence_band_top_eV": 72.44, "counted_from": "the valence band's top"}, "structure": {"cell": {"a": 3.866, "c": 18.936}, "sites": [["Ga", "3a", 0, 0, 0], ["Al", "3a", 0, 0, 0.4997], ["P", "3a", 0, 0, 0.125], ["P", "3a", 0, 0, 0.6249]], "relaxed_in": "r²SCAN", "starting_structure": "a guess, made by putting other elements into another crystal's structure, and relaxing or resizing it with learned potentials"}, "ground_state": {"method": "r²SCAN", "program": "dft", "energy_above_hull_meV_per_atom": 3, "magnetic_order": "none"}, "notes_on_the_results": {"notes": ["The same calculation in plain r²SCAN gives 74.21 eV. Part of that difference is the core's own, and alike in all of the element's crystals."]}, "run_times": {"this_property": ["HSE06 single point (4 atoms, 128 k-points): 9 s on 16 vCPUs (AMD EPYC).", "r²SCAN DFPT permittivity and Born charges with their ground state (4 atoms, 256 k-points, further k-points of its own for the field's response): 28 s on 4 vCPUs (AMD EPYC).", "pydefect, image-charge correction: 2 s on 4 vCPUs (AMD EPYC).", "HSE06 ΔSCF core-level binding energy from a ground state and a spin-polarised core-hole run (64 atoms, 2×2×2 k-mesh): 18 min on 32 vCPUs (AMD EPYC).", "r²SCAN single point (4 atoms, 128 k-points): 5 s on 4 vCPUs (AMD EPYC).", "r²SCAN ΔSCF core-level binding energy from a ground state and a spin-polarised core-hole run (64 atoms, 2×2×2 k-mesh): 55 s on 16 vCPUs (AMD EPYC).", "Together these used 9.7 vCPU-hours."]}}